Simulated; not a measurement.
{"series": "Reactions of Ir(acac)3 in the gas: abstraction at C–H", "what_changes": "the other molecule", "about": "These values are gathered from the members' own records, and the series may have further members that aren't given here. A pair of members is compared in the methods that have both. The methods disagree on it if two put it in opposite orders, each by more than any stated margin, and it's otherwise too close to tell if one is within that margin. Signs are counted likewise. A percentage is null where the mean size is within the margin. Agreement between methods doesn't show that they're right.", "quantities": [{"quantity": "the reaction's enthalpy at 298 K, in kJ/mol", "methods_and_checks": ["Single points in def2-TZVPD in PySCF, on ωB97X-D3(BJ) structures (or in a few cases ωB97X-V's) that the learned potential OrbMol-v2 proposed, with harmonic thermal terms. Each is one reaction of free molecules in the gas, which was listed by rule, and the pair may react faster in another way. Against measurements on small molecules, ωB97M-V missed three of our five marks. Its reaction enthalpies are off by 7 kJ/mol on average (8%) in 27 cases with no transition metal, which passed, and by 20 (24%) in 14 with one, which missed. Its 16 rates of abstraction are off threefold on average, which passed. Its 12 other rates are off twentyfold, and their changes between like cases by 106%, which missed. The worst are its only two of transition metals: Ti(NMe2)4 with NH3 is ten million times too slow, for no known reason, and Fe(CO)4 with H2, which changes spin, 20,000 times too fast. Its 20 activation energies are off by 7 kJ/mol (42%), which missed. In that order CCSD(T), which lacks that Ti case, is off by 6%, 16%, elevenfold, eightfold and 21%. Four more cases have no calculated rate. Nearly all the rates are of silanes and germanes, and none is of Mo, W, Ru, Rh or Ir, nor of an exchange between centres, a silylation, an addition to an oxo or a transfer of O."], "members": [{"member": "Ir(acac)3 + CH3 → Ir(CH3C(O)CHC(CH2)O)(acac)2 + CH4 (acac is acetylacetonate, C5H7O2)", "ωB97M-V": -43.1, "PW6B95-D3(BJ)": -53.2, "PBE0-D3(BJ)": -48.8, "r²SCAN-D4": -53.3}, {"member": "Ir(acac)3 + H → Ir(CH3C(O)CHC(CH2)O)(acac)2 + H2 (acac is acetylacetonate, C5H7O2)", "ωB97M-V": -35.5, "PW6B95-D3(BJ)": -45.0, "PBE0-D3(BJ)": -37.7, "r²SCAN-D4": -62.2}, {"member": "Ir(acac)3 + OH → Ir(CH3C(O)CHC(CH2)O)(acac)2 + H2O (acac is acetylacetonate, C5H7O2)", "ωB97M-V": -94.0, "PW6B95-D3(BJ)": -100.4, "PBE0-D3(BJ)": -100.6, "r²SCAN-D4": -111.8}], "agreement": {"margin": 4.0, "all methods": {"on_each_member's_sign": {"agree": 3, "disagree": 0}, "on_each_pair's_order": {"agree": 2, "disagree": 1}}, "PW6B95-D3(BJ) against ωB97M-V": {"on_each_member's_sign": {"agree": 3, "disagree": 0}, "on_each_pair's_order": {"agree": 3, "disagree": 0}, "mean_difference": -8.67, "mean_absolute_difference_as_percent_of_the_mean_size": 15.1, "mean_absolute_difference_in_changes_between_members_as_percent_of_their_mean_size": 6.3}, "PBE0-D3(BJ) against ωB97M-V": {"on_each_member's_sign": {"agree": 3, "disagree": 0}, "on_each_pair's_order": {"agree": 3, "disagree": 0}, "mean_difference": -4.83, "mean_absolute_difference_as_percent_of_the_mean_size": 8.4, "mean_absolute_difference_in_changes_between_members_as_percent_of_their_mean_size": 7.5}, "r²SCAN-D4 against ωB97M-V": {"on_each_member's_sign": {"agree": 3, "disagree": 0}, "on_each_pair's_order": {"agree": 2, "disagree": 1}, "mean_difference": -18.2, "mean_absolute_difference_as_percent_of_the_mean_size": 31.7, "mean_absolute_difference_in_changes_between_members_as_percent_of_their_mean_size": 28.2}}}, {"quantity": "the enthalpy of the fastest path's highest saddle over the free reactants at 298 K, in kJ/mol", "methods_and_checks": ["Single points in def2-TZVPD in PySCF, on ωB97X-D3(BJ) structures (or in a few cases ωB97X-V's) that the learned potential OrbMol-v2 proposed, with harmonic thermal terms. Each is one reaction of free molecules in the gas, which was listed by rule, and the pair may react faster in another way. Against measurements on small molecules, ωB97M-V missed three of our five marks. Its reaction enthalpies are off by 7 kJ/mol on average (8%) in 27 cases with no transition metal, which passed, and by 20 (24%) in 14 with one, which missed. Its 16 rates of abstraction are off threefold on average, which passed. Its 12 other rates are off twentyfold, and their changes between like cases by 106%, which missed. The worst are its only two of transition metals: Ti(NMe2)4 with NH3 is ten million times too slow, for no known reason, and Fe(CO)4 with H2, which changes spin, 20,000 times too fast. Its 20 activation energies are off by 7 kJ/mol (42%), which missed. In that order CCSD(T), which lacks that Ti case, is off by 6%, 16%, elevenfold, eightfold and 21%. Four more cases have no calculated rate. Nearly all the rates are of silanes and germanes, and none is of Mo, W, Ru, Rh or Ir, nor of an exchange between centres, a silylation, an addition to an oxo or a transfer of O."], "members": [{"member": "Ir(acac)3 + CH3 → Ir(CH3C(O)CHC(CH2)O)(acac)2 + CH4 (acac is acetylacetonate, C5H7O2)", "ωB97M-V": 37.8, "PW6B95-D3(BJ)": 26.7, "PBE0-D3(BJ)": 21.4, "r²SCAN-D4": 19.6}, {"member": "Ir(acac)3 + H → Ir(CH3C(O)CHC(CH2)O)(acac)2 + H2 (acac is acetylacetonate, C5H7O2)", "ωB97M-V": 29.0, "PW6B95-D3(BJ)": 17.9, "PBE0-D3(BJ)": 13.7, "r²SCAN-D4": -5.3}, {"member": "Ir(acac)3 + OH → Ir(CH3C(O)CHC(CH2)O)(acac)2 + H2O (acac is acetylacetonate, C5H7O2)", "ωB97M-V": -8.4, "PW6B95-D3(BJ)": -17.7, "PBE0-D3(BJ)": -23.7, "r²SCAN-D4": -40.5}], "agreement": {"margin": 4.0, "all methods": {"on_each_member's_sign": {"agree": 2, "disagree": 1}, "on_each_pair's_order": {"agree": 3, "disagree": 0}}, "PW6B95-D3(BJ) against ωB97M-V": {"on_each_member's_sign": {"agree": 3, "disagree": 0}, "on_each_pair's_order": {"agree": 3, "disagree": 0}, "mean_difference": -10.5, "mean_absolute_difference_as_percent_of_the_mean_size": 41.9, "mean_absolute_difference_in_changes_between_members_as_percent_of_their_mean_size": 3.9}, "PBE0-D3(BJ) against ωB97M-V": {"on_each_member's_sign": {"agree": 3, "disagree": 0}, "on_each_pair's_order": {"agree": 3, "disagree": 0}, "mean_difference": -15.7, "mean_absolute_difference_as_percent_of_the_mean_size": 62.5, "mean_absolute_difference_in_changes_between_members_as_percent_of_their_mean_size": 2.4}, "r²SCAN-D4 against ωB97M-V": {"on_each_member's_sign": {"agree": 2, "disagree": 1}, "on_each_pair's_order": {"agree": 3, "disagree": 0}, "mean_difference": -28.2, "mean_absolute_difference_as_percent_of_the_mean_size": 112.5, "mean_absolute_difference_in_changes_between_members_as_percent_of_their_mean_size": 34.8}}}]}